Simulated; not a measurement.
{"material": "P4/mmm TiAl(001) on Ia-3 Y₂O₃(110)", "family": "metals on semiconductors and insulators", "design": {"substrate": "Y2O3", "film": "TiAl", "fit": 1}, "method": "One abrupt interface between two stoichiometric slabs in vacuum, at 0 K, with the film strained to the substrate. Indices are on the axes of each space group's standard setting. Each crystal was relaxed beforehand in r²SCAN+rVV10 in VASP. The learned potential PET-MAD ranked its faces and endings, and with D3 chose the arrangement, and but for magnetic metals and some other magnets set the film's thinning and inner displacements and each slab's far face, which DFT holds as they are. r²SCAN+rVV10 in our DFT code (PAW, 480 eV, dipole correction) relaxed up to 6 Å on each side of the interface, and the same atoms of each slab alone, for up to three pairs of endings. The values are those of the pair with the highest work of separation less the cost of its two cuts, which is the potential's less what the bare slabs gain in DFT. Band edges are those of the unstrained bulk crystals in HSE06, plus any spin–orbit shift from r²SCAN in VASP, lined up by the atoms' potentials in each slab's middle, and followed to the interface along any field there.", "check_against_measurements": {"summary": "The barriers were compared with published measurements on 249 pairs, whatever face was measured and with a pair's two barriers related by its measured gap, and were 0.45 eV off for electrons and 0.53 for holes (root mean square), with the largest misses on wide gaps. Their differences between two substrates under one metal beat predicting none, though for electrons only narrowly without the gaps of over 5 eV, but those between two metals on one substrate didn't: they were 0.44 eV off against 0.38, though 70% of those measured at 0.2 eV or more had the right sign. The works were compared with those of 62 pairs, mostly from liquid drops on ceramics or glass and then raised by 28% (the median by which the solid metals' calculated surface energies exceed their liquids' measured surface tensions), and were 0.76 J/m² too high on average, most of all on nitrides, SiC and diamond, and their differences were worse than predicting none (1.04 against 0.54 J/m²). The dipole is unchecked. Where two metals' barriers were calculated to differ by 0.65 eV or more, the measured difference was typically a third of that, so a ranking of metals is the calculation's, and may not hold in real contacts. The 25 electron barriers that were calculated at 0.6 eV or less, with 1.5 eV or more for holes, were 0.5 eV too low on average. About a fifth of the library was added after this comparison: most of its magnets, ordered alloys and semimetals, every crystal of over 24 atoms, and those with Pr, Nd or a noble gas. Eleven electron barriers with those metals, seven of them Cr's, were then 0.77 eV off, or 0.43 without Cr on BN, which was 2.2 eV too low. Three more were stopped unfinished.", "properties": {"electron barrier": {"bar": "missed, with an error in a change of substrate of 0.63 eV, against a bar of 0.40 and 1.31 for predicting no change", "least_change_taken_as_resolved": "0.65 eV"}, "hole barrier": {"bar": "missed, with an error in a change of substrate of 0.80 eV, against a bar of 0.40 and 1.71 for predicting no change", "least_change_taken_as_resolved": "0.8 eV"}}, "failed": {"a barrier's change between two metals on one substrate": "an error of 0.44 eV, against a bar of 0.40 and 0.38 for predicting no change", "work of separation": "an error in a change of 1.04 J/m², against a bar of 0.45 and 0.54 for predicting no change"}}, "known_limit": "Against measurements of liquid metals on crystals with a gap, this method's works of separation did worse than predicting no change. They are those of ideal, clean faces, and can be many times the measured ones, above all on diamond, SiC and nitrides.", "warnings": ["Only those faces of Y₂O₃ that have small cells were tried, so it may have one of lower energy.", "Nothing tests how far the two crystals would react in time, or whether this interface could be grown. Other faces, endings or oxygen contents can give very different values."], "caution": "Some of these results are doubtful; see the notes after them.", "substrate": {"formula": "Y2O3", "space_group": "Ia-3", "lattice_lengths_A": [10.585, 10.585, 10.585], "face": "(110)", "cells_in_the_ending": 1, "outer_planes_before_relaxing": "YO₃, Y₃O₂ at 0.4 Å, O at 0.6 Å, Y₃O₃ at 2.1 Å", "on_the_relaxed_bare_face": "each element's outermost atom lies at a depth of 0.0 Å for O and 0.2 Å for Y", "hse06_gap_eV": 5.68, "r2scan_rvv10_gap_without_spin_orbit_coupling_eV": 4.61, "spin_orbit_coupling_included": true, "bare_ionisation_energy_eV": 6.1, "bare_electron_affinity_eV": 0.42}, "film": {"formula": "TiAl", "space_group": "P4/mmm", "lattice_lengths_A": [2.806, 2.806, 4.061], "face": "(001)", "cells_in_the_ending": 1, "outer_planes_before_relaxing": "Ti, Al at 2.0 Å", "on_the_relaxed_bare_face": "each element's outermost atom lies at a depth of 0.0 Å for Ti and 1.9 Å for Al", "note": "The lattice lengths are the unstrained crystal's, and the bare levels the strained film's.", "bare_work_function_eV": 4.55}, "fit": "19 cells of TiAl(001) on 2 of Y₂O₃(110), with [130] along [1-1-1], in 158.5 Å² and 314 atoms; the film is strained by +3.9% and +1.9% in the plane and −3.0% along its normal", "values": {"electron_barrier_eV": 0.94, "hole_barrier_eV": 4.74, "work_of_separation_J_per_m2": 1.87, "shortest_distance_across_A": 1.88, "interface_dipole_eV": 3.19}, "standard_errors": {"work_of_separation_J_per_m2": 0.01, "electron_barrier_eV": 0.05, "hole_barrier_eV": 0.05, "interface_dipole_eV": 0.13, "shortest_distance_across_A": 0.03}, "definitions": {"electron_barrier_eV": "The substrate's conduction edge less the Fermi level.", "hole_barrier_eV": "The Fermi level less the substrate's valence edge.", "work_of_separation_J_per_m2": "The energy to part the interface into two relaxed slabs, with the film still strained.", "shortest_distance_across_A": "The shortest distance between an atom of the substrate and one of the film.", "interface_dipole_eV": "How far joining raises the film's levels against the substrate's, from where a common vacuum level puts them.", "standard_errors": "Rough allowances for tied endings, a field in a slab, charge in r²SCAN's bands or a semimetal's gap on the k-mesh. They aren't statistical, and leave out the method's own error."}, "search": ["the learned potential PET-MAD, with D3's dispersion, relaxed 32 placings of 4 pairs of endings, and has a work of separation of 1.95 J/m² for this one", "Y₂O₃ ends, before relaxing and in one cell of its face, in YO₃, Y₃O₂ at 0.4 Å, O at 0.6 Å, Y₃O₃ at 2.1 Å", "TiAl ends, before relaxing and in one cell of its face, in Ti, Al at 2.0 Å"], "other_endings": ["in the same DFT with Y₂O₃ ending in Y₃O₃, YO₃ at 0.4 Å, YO₃ at 1.9 Å, Y₃O₂ at 2.2 Å, which ranks 0.02 J/m² behind: electron barrier 0.85 eV, hole barrier 4.83 eV, dipole +3.45 eV and work of separation 1.85 J/m², with a bare ionisation energy of 5.93 eV for Y₂O₃ and Ti–O nearest across (its joined cell's furthest atom, of Ti, moved 0.83 Å)", "in the same DFT with Y₂O₃ ending in Y₃O₃, YO₃ at 0.4 Å, YO₃ at 1.9 Å, Y₃O₂ at 2.2 Å and TiAl ending in Al, Ti at 2.0 Å, which ranks 0.69 J/m² behind: electron barrier 0.84 eV, hole barrier 4.83 eV, dipole +3.07 eV and work of separation 1.21 J/m², with a bare ionisation energy of 5.93 eV for Y₂O₃, a bare work function of 4.16 eV for TiAl and Al–O nearest across (its joined cell's furthest atom, of O, moved 0.70 Å)", "another pair of endings ties with the first, in this ranking or in the potential's alone, so its values could have come first"], "bonding": "shortest distance across 1.88 Å (Ti–O, the film's atom first); contacts within 1.17 times their covalent radii and 0.7 Å of both atoms' shortest: Ti–O 6.9 per nm² at 1.88–2.06 Å, Ti–Y 5.7 per nm² at 2.88–3.66 Å", "structure": {"cell_A": [[9.167, 0.0, 0.0], [3.056, 17.286, 0.0], [0.0, 0.0, 43.2]], "symbols": "Y O O O Y Y O O O Y O Y O O Y Y O O Y O Y O O O Y Y O O O Y O Y O O Y Y O O Y O Y O O O Y Y O O O Y O Y O O Y Y O O Y O Y O O O Y Y O O O Y O Y O O Y Y O O Y O Y O O O Y Y O O O Y O Y O O Y Y O O Y O Y O O O Y Y O O O Y O Y O O Y Y O O Y O Y O O O Y Y O O O Y O Y O O Y Y O O Y O Y O O O Y Y O O O Y O Y O O Y Y O O Y O Y O O O Y Y O O O Y O Y O O Y Y O O Y O Y O O O Y Y O O O Y O Y O O Y Y O O Y O Al Ti Al Ti Al Ti Al Ti Al Ti Al Ti Al Ti Al Ti Al Ti Al Ti Al Ti Al Ti Al Ti Al Ti Al Ti Al Ti Al Ti Al Ti Al Ti Al Ti Al Ti Al Ti Al Ti Al Ti Al Ti Al Ti Al Ti Al Ti Al Ti Al Ti Al Ti Al Ti Al Ti Al Ti Al Ti Al Ti Al Ti Al Ti Al Ti Al Ti Al Ti Al Ti Al Ti Al Ti Al Ti Al Ti Al Ti Al Ti Al Ti Al Ti Al Ti Al Ti Al Ti Al Ti Al Ti Al Ti Al Ti", "substrate_atoms": 200, "positions_from_the_learned_potential_A": [[1.74, 5.12, 7.13], [5.42, 8.01, 7.09], [5.15, 0.82, 7.08], [3.93, 5.14, 7.17], [4.38, 2.93, 7.33], [7.41, 7.26, 7.34], [6.49, 3.27, 7.48], [2.05, 3.07, 7.41], [8.74, 5.52, 7.29], [7.31, 1.18, 7.5], [8.41, 8.55, 8.71], [4.39, 6.61, 8.71], [2.04, 6.4, 8.84], [8.68, 2.27, 8.99], [7.67, 4.28, 8.96], [7.61, 17.27, 9.02], [6.6, 6.33, 9.11], [4.02, 2.17, 9.35], [1.69, 2.01, 9.31], [6.79, 0.09, 9.36], [7.84, 7.4, 10.72], [6.59, 3.25, 10.77], [4.07, 5.61, 10.75], [8.69, 5.26, 10.85], [1.73, 5.68, 10.95], [7.82, 1.37, 10.93], [2.05, 3.47, 11.02], [10.0, 7.84, 11.09], [0.85, 0.79, 11.11], [4.4, 3.39, 11.17], [3.92, 8.64, 12.48], [7.44, 4.46, 12.56], [6.84, 6.71, 12.56], [3.78, 1.84, 12.72], [4.58, 6.48, 12.8], [1.53, 2.16, 12.8], [8.44, 2.48, 12.88], [2.33, 6.25, 13.04], [1.73, 8.5, 13.05], [5.25, 4.33, 13.12], [7.84, 0.94, 14.43], [2.19, 3.52, 14.51], [8.31, 5.12, 14.52], [0.99, 0.85, 14.59], [7.44, 7.28, 14.67], [4.38, 2.96, 14.67], [9.64, 7.7, 14.76], [5.12, 7.38, 14.83], [5.64, 1.08, 14.84], [1.33, 5.54, 14.92], [5.38, 4.23, 16.23], [1.33, 2.3, 16.3], [8.17, 2.12, 16.31], [2.58, 6.62, 16.46], [4.58, 0.0, 16.54], [7.64, 4.32, 16.54], [3.53, 2.02, 16.63], [7.11, 6.52, 16.78], [4.78, 6.34, 16.79], [9.89, 4.41, 16.86], [4.78, 3.1, 18.17], [9.64, 7.56, 18.25], [0.99, 1.27, 18.26], [5.64, 0.94, 18.33], [7.84, 1.36, 18.42], [1.73, 5.68, 18.42], [5.12, 7.79, 18.5], [6.97, 3.52, 18.57], [3.92, 5.13, 18.58], [7.44, 7.7, 18.66], [0.85, 4.3, 20.01], [4.44, 0.16, 20.0], [3.8, 2.39, 20.1], [6.81, 6.17, 20.22], [1.54, 2.18, 20.25], [4.56, 6.48, 20.24], [2.31, 6.78, 20.42], [8.45, 1.91, 20.6], [7.82, 4.21, 20.48], [2.25, 0.02, 20.68], [1.71, 5.2, 21.92], [5.18, 7.79, 22.02], [5.37, 0.85, 21.96], [4.02, 5.11, 22.01], [4.39, 2.95, 22.22], [7.4, 7.4, 22.11], [6.61, 3.43, 22.26], [2.07, 2.99, 22.33], [8.69, 5.55, 22.29], [7.48, 1.31, 22.52], [8.47, 8.73, 23.4], [4.38, 6.5, 23.7], [2.12, 6.11, 23.99], [8.6, 2.51, 24.17], [7.62, 4.57, 23.9], [7.62, 17.1, 23.73], [6.56, 6.54, 24.22], [3.98, 1.89, 24.32], [1.64, 1.82, 24.16], [6.73, 0.06, 24.34], [7.85, 13.77, 7.13], [11.53, 16.65, 7.09], [2.1, 9.47, 7.08], [10.04, 13.78, 7.17], [10.49, 11.57, 7.33], [4.36, 15.91, 7.34], [3.44, 11.91, 7.48], [8.16, 11.71, 7.41], [5.68, 14.17, 7.29], [4.25, 9.83, 7.5], [5.35, 17.19, 8.71], [10.51, 15.25, 8.71], [8.15, 15.05, 8.84], [5.62, 10.91, 8.99], [4.61, 12.93, 8.96], [10.67, 8.62, 9.02], [3.55, 14.97, 9.11], [10.13, 10.82, 9.35], [7.8, 10.66, 9.31], [3.74, 8.74, 9.36], [4.78, 16.05, 10.72], [3.54, 11.89, 10.77], [10.18, 14.25, 10.75], [5.64, 13.9, 10.85], [7.84, 14.32, 10.95], [4.76, 10.01, 10.93], [8.16, 12.11, 11.02], [6.95, 16.48, 11.09], [6.96, 9.43, 11.11], [10.51, 12.04, 11.17], [10.03, 17.28, 12.48], [4.38, 13.1, 12.56], [3.78, 15.36, 12.56], [9.89, 10.48, 12.72], [10.69, 15.12, 12.8], [7.64, 10.8, 12.8], [5.38, 11.13, 12.88], [8.44, 14.89, 13.04], [7.84, 17.15, 13.05], [11.36, 12.97, 13.12], [4.78, 9.58, 14.43], [8.31, 12.16, 14.51], [5.25, 13.77, 14.52], [7.11, 9.5, 14.59], [4.38, 15.92, 14.67], [10.5, 11.6, 14.67], [6.58, 16.35, 14.76], [11.23, 16.02, 14.83], [2.58, 9.72, 14.84], [7.44, 14.18, 14.92], [2.33, 12.87, 16.23], [7.44, 10.94, 16.3], [5.12, 10.76, 16.31], [8.69, 15.27, 16.46], [10.69, 8.64, 16.54], [4.58, 12.96, 16.54], [9.64, 10.66, 16.63], [4.05, 15.17, 16.78], [10.89, 14.98, 16.79], [6.84, 13.05, 16.86], [10.89, 11.74, 18.17], [6.58, 16.21, 18.25], [7.11, 9.91, 18.26], [2.58, 9.58, 18.33], [4.78, 10.0, 18.42], [7.84, 14.33, 18.42], [11.23, 16.43, 18.5], [3.92, 12.16, 18.57], [10.03, 13.77, 18.58], [4.38, 16.35, 18.66], [6.97, 12.97, 20.01], [10.5, 8.77, 20.05], [9.94, 11.03, 20.11], [3.78, 14.83, 20.24], [7.66, 10.8, 20.24], [10.69, 15.12, 20.26], [8.44, 15.47, 20.44], [5.4, 10.54, 20.6], [4.78, 12.79, 20.5], [8.3, 8.66, 20.55], [7.85, 13.86, 21.93], [11.47, 16.47, 22.17], [2.18, 9.38, 22.09], [10.16, 13.82, 22.03], [10.54, 11.61, 22.2], [4.45, 15.96, 22.08], [3.59, 11.97, 22.23], [8.2, 11.73, 22.29], [5.63, 14.09, 22.36], [4.32, 9.79, 22.45], [5.36, 16.87, 23.95], [10.52, 15.24, 23.76], [8.28, 14.95, 23.95], [5.46, 10.75, 24.13], [4.69, 12.9, 23.96], [10.5, 8.44, 24.05], [2.76, 13.78, 24.53], [10.23, 10.79, 24.3], [7.79, 10.61, 24.11], [3.64, 8.48, 24.55], [9.99, 13.19, 36.12], [8.14, 12.28, 34.29], [9.99, 13.19, 32.32], [8.17, 12.32, 30.39], [10.03, 13.22, 28.28], [7.89, 12.19, 26.84], [10.95, 15.92, 36.12], [9.11, 15.01, 34.29], [10.96, 15.92, 32.32], [9.11, 15.03, 30.42], [10.82, 15.88, 28.39], [7.92, 14.76, 25.87], [4.52, 15.01, 36.12], [2.67, 14.1, 34.29], [4.52, 15.01, 32.32], [2.64, 14.12, 30.34], [4.51, 15.13, 28.47], [2.95, 14.2, 26.35], [7.26, 14.1, 36.12], [5.41, 13.19, 34.29], [7.26, 14.1, 32.32], [5.38, 13.22, 30.35], [7.32, 14.23, 28.54], [5.59, 13.35, 26.81], [8.86, 1.37, 36.12], [7.02, 0.46, 34.29], [8.86, 1.37, 32.32], [6.95, 0.44, 30.38], [8.7, 1.4, 28.53], [6.84, 0.27, 26.22], [2.43, 0.46, 36.12], [3.64, 16.83, 34.29], [2.43, 0.46, 32.32], [3.61, 16.86, 30.37], [2.51, 0.33, 28.45], [3.41, 17.04, 26.74], [8.22, 16.83, 36.12], [6.37, 15.92, 34.29], [8.22, 16.83, 32.32], [6.39, 15.94, 30.45], [8.15, 16.81, 28.3], [5.49, 16.18, 25.89], [9.83, 4.1, 36.12], [7.98, 3.18, 34.29], [9.83, 4.1, 32.32], [7.94, 3.16, 30.45], [9.75, 4.12, 28.56], [8.39, 2.72, 26.14], [3.4, 3.19, 36.12], [1.55, 2.28, 34.29], [3.4, 3.19, 32.32], [1.57, 2.28, 30.34], [3.54, 3.37, 28.43], [1.63, 2.35, 27.03], [6.13, 2.28, 36.12], [4.28, 1.37, 34.29], [6.13, 2.28, 32.32], [4.28, 1.37, 30.34], [6.14, 2.25, 28.29], [4.12, 1.62, 26.27], [1.63, 6.83, 36.12], [8.95, 5.91, 34.29], [1.63, 6.82, 32.32], [8.95, 5.89, 30.38], [1.79, 6.54, 28.45], [8.91, 5.82, 26.72], [4.36, 5.92, 36.12], [2.51, 5.0, 34.29], [4.36, 5.91, 32.32], [2.56, 4.97, 30.46], [4.43, 5.97, 28.36], [2.13, 5.43, 25.79], [7.09, 5.01, 36.12], [5.25, 4.09, 34.29], [7.1, 5.0, 32.32], [5.27, 4.09, 30.37], [7.04, 4.92, 28.43], [5.22, 4.18, 26.47], [2.59, 9.55, 36.12], [9.91, 8.64, 34.29], [2.59, 9.55, 32.32], [9.94, 8.63, 30.31], [2.76, 9.72, 28.37], [9.94, 8.47, 27.14], [5.33, 8.64, 36.12], [3.48, 7.73, 34.29], [5.33, 8.64, 32.32], [3.46, 7.74, 30.31], [5.34, 8.62, 28.39], [3.51, 7.97, 26.38], [8.06, 7.74, 36.12], [6.21, 6.82, 34.29], [8.06, 7.73, 32.32], [6.17, 6.81, 30.47], [7.9, 7.51, 28.57], [6.42, 6.74, 26.16], [3.56, 12.28, 36.12], [10.88, 11.37, 34.29], [3.56, 12.28, 32.32], [10.94, 11.4, 30.43], [3.53, 12.26, 28.33], [10.4, 11.04, 26.15], [6.29, 11.37, 36.12], [4.44, 10.46, 34.29], [6.29, 11.37, 32.32], [4.43, 10.47, 30.45], [6.17, 11.3, 28.57], [5.16, 10.55, 26.07], [9.02, 10.46, 36.12], [7.18, 9.55, 34.29], [9.03, 10.46, 32.32], [7.19, 9.51, 30.36], [9.17, 10.6, 28.59], [7.47, 9.48, 26.95]], "relaxed_positions_A": [[1.74, 5.12, 7.13], [5.42, 8.01, 7.09], [5.15, 0.82, 7.08], [3.93, 5.14, 7.17], [4.38, 2.93, 7.33], [7.41, 7.26, 7.34], [6.49, 3.27, 7.48], [2.05, 3.07, 7.41], [8.74, 5.52, 7.29], [7.31, 1.18, 7.5], [8.41, 8.55, 8.71], [4.39, 6.61, 8.71], [2.04, 6.4, 8.84], [8.68, 2.27, 8.99], [7.67, 4.28, 8.96], [7.61, 17.27, 9.02], [6.6, 6.33, 9.11], [4.02, 2.17, 9.35], [1.69, 2.01, 9.31], [6.79, 0.09, 9.36], [7.84, 7.4, 10.72], [6.59, 3.25, 10.77], [4.07, 5.61, 10.75], [8.69, 5.26, 10.85], [1.73, 5.68, 10.95], [7.82, 1.37, 10.93], [2.05, 3.47, 11.02], [10.0, 7.84, 11.09], [0.85, 0.79, 11.11], [4.4, 3.39, 11.17], [3.92, 8.64, 12.48], [7.44, 4.46, 12.56], [6.84, 6.71, 12.56], [3.78, 1.84, 12.72], [4.58, 6.48, 12.8], [1.53, 2.16, 12.8], [8.44, 2.48, 12.88], [2.33, 6.25, 13.04], [1.73, 8.5, 13.05], [5.25, 4.33, 13.12], [7.84, 0.94, 14.43], [2.19, 3.52, 14.51], [8.31, 5.12, 14.52], [0.99, 0.85, 14.59], [7.44, 7.28, 14.67], [4.38, 2.96, 14.67], [9.64, 7.7, 14.76], [5.12, 7.38, 14.83], [5.64, 1.08, 14.84], [1.33, 5.54, 14.92], [5.38, 4.23, 16.23], [1.33, 2.3, 16.3], [8.17, 2.12, 16.31], [2.58, 6.62, 16.46], [4.58, 0.0, 16.54], [7.64, 4.32, 16.54], [3.53, 2.02, 16.63], [7.11, 6.52, 16.78], [4.78, 6.34, 16.79], [9.89, 4.41, 16.86], [4.78, 3.1, 18.17], [9.64, 7.56, 18.25], [0.99, 1.27, 18.26], [5.64, 0.94, 18.33], [7.84, 1.36, 18.42], [1.73, 5.68, 18.42], [5.12, 7.79, 18.5], [6.97, 3.52, 18.57], [3.92, 5.13, 18.58], [7.44, 7.7, 18.66], [0.86, 4.29, 19.98], [4.42, 0.17, 20.02], [3.8, 2.39, 20.09], [6.82, 6.16, 20.18], [1.54, 2.17, 20.29], [4.56, 6.47, 20.26], [2.3, 6.77, 20.4], [8.45, 1.9, 20.57], [7.83, 4.2, 20.5], [2.24, -0.01, 20.66], [1.71, 5.2, 21.96], [5.19, 7.79, 22.0], [5.35, 0.84, 21.94], [4.02, 5.11, 21.97], [4.37, 2.96, 22.3], [7.41, 7.38, 22.12], [6.6, 3.41, 22.2], [2.05, 3.0, 22.33], [8.67, 5.51, 22.27], [7.48, 1.3, 22.53], [8.53, 8.77, 23.26], [4.4, 6.49, 23.7], [2.16, 6.09, 24.0], [8.55, 2.54, 24.16], [7.52, 4.56, 23.88], [7.64, 17.11, 23.73], [6.58, 6.57, 24.18], [3.92, 1.84, 24.29], [1.56, 1.75, 24.14], [6.75, 0.06, 24.33], [7.85, 13.77, 7.13], [11.53, 16.65, 7.09], [2.1, 9.47, 7.08], [10.04, 13.78, 7.17], [10.49, 11.57, 7.33], [4.36, 15.91, 7.34], [3.44, 11.91, 7.48], [8.16, 11.71, 7.41], [5.68, 14.17, 7.29], [4.25, 9.83, 7.5], [5.35, 17.19, 8.71], [10.51, 15.25, 8.71], [8.15, 15.05, 8.84], [5.62, 10.91, 8.99], [4.61, 12.93, 8.96], [10.67, 8.62, 9.02], [3.55, 14.97, 9.11], [10.13, 10.82, 9.35], [7.8, 10.66, 9.31], [3.74, 8.74, 9.36], [4.78, 16.05, 10.72], [3.54, 11.89, 10.77], [10.18, 14.25, 10.75], [5.64, 13.9, 10.85], [7.84, 14.32, 10.95], [4.76, 10.01, 10.93], [8.16, 12.11, 11.02], [6.95, 16.48, 11.09], [6.96, 9.43, 11.11], [10.51, 12.04, 11.17], [10.03, 17.28, 12.48], [4.38, 13.1, 12.56], [3.78, 15.36, 12.56], [9.89, 10.48, 12.72], [10.69, 15.12, 12.8], [7.64, 10.8, 12.8], [5.38, 11.13, 12.88], [8.44, 14.89, 13.04], [7.84, 17.15, 13.05], [11.36, 12.97, 13.12], [4.78, 9.58, 14.43], [8.31, 12.16, 14.51], [5.25, 13.77, 14.52], [7.11, 9.5, 14.59], [4.38, 15.92, 14.67], [10.5, 11.6, 14.67], [6.58, 16.35, 14.76], [11.23, 16.02, 14.83], [2.58, 9.72, 14.84], [7.44, 14.18, 14.92], [2.33, 12.87, 16.23], [7.44, 10.94, 16.3], [5.12, 10.76, 16.31], [8.69, 15.27, 16.46], [10.69, 8.64, 16.54], [4.58, 12.96, 16.54], [9.64, 10.66, 16.63], [4.05, 15.17, 16.78], [10.89, 14.98, 16.79], [6.84, 13.05, 16.86], [10.89, 11.74, 18.17], [6.58, 16.21, 18.25], [7.11, 9.91, 18.26], [2.58, 9.58, 18.33], [4.78, 10.0, 18.42], [7.84, 14.33, 18.42], [11.23, 16.43, 18.5], [3.92, 12.16, 18.57], [10.03, 13.77, 18.58], [4.38, 16.35, 18.66], [6.98, 12.97, 19.98], [10.49, 8.78, 20.07], [9.93, 11.04, 20.08], [3.79, 14.82, 20.21], [7.66, 10.79, 20.27], [10.69, 15.13, 20.3], [8.44, 15.46, 20.41], [5.4, 10.53, 20.56], [4.79, 12.79, 20.51], [8.29, 8.65, 20.51], [7.86, 13.87, 21.94], [11.43, 16.45, 22.13], [2.2, 9.39, 22.05], [10.16, 13.83, 22.02], [10.56, 11.62, 22.21], [4.44, 15.94, 22.11], [3.61, 11.96, 22.21], [8.19, 11.73, 22.28], [5.63, 14.07, 22.31], [4.33, 9.77, 22.46], [5.41, 16.8, 23.93], [10.54, 15.23, 23.8], [8.29, 14.96, 23.93], [5.5, 10.74, 24.1], [4.73, 12.89, 23.96], [10.53, 8.44, 24.03], [2.82, 13.8, 24.48], [10.27, 10.83, 24.27], [7.84, 10.59, 24.1], [3.65, 8.48, 24.51], [9.99, 13.21, 36.16], [8.14, 12.3, 34.33], [9.99, 13.21, 32.36], [8.16, 12.33, 30.38], [10.02, 13.21, 28.26], [7.9, 12.16, 26.83], [10.95, 15.94, 36.16], [9.1, 15.03, 34.33], [10.95, 15.94, 32.36], [9.1, 15.04, 30.4], [10.81, 15.89, 28.33], [7.91, 14.79, 25.85], [4.52, 15.03, 36.16], [2.67, 14.12, 34.33], [4.52, 15.03, 32.36], [2.62, 14.14, 30.32], [4.53, 15.14, 28.46], [2.99, 14.2, 26.35], [7.25, 14.12, 36.16], [5.4, 13.21, 34.33], [7.25, 14.12, 32.36], [5.38, 13.24, 30.35], [7.3, 14.24, 28.53], [5.59, 13.3, 26.82], [8.86, 1.38, 36.16], [7.01, 0.47, 34.33], [8.86, 1.38, 32.36], [6.96, 0.45, 30.35], [8.72, 1.45, 28.51], [6.9, 0.33, 26.21], [2.43, 0.47, 36.16], [3.64, 16.84, 34.33], [2.43, 0.47, 32.36], [3.61, 16.86, 30.36], [2.5, 0.39, 28.44], [3.47, 17.04, 26.78], [8.22, 16.85, 36.16], [6.37, 15.93, 34.33], [8.22, 16.85, 32.36], [6.4, 15.97, 30.46], [8.15, 16.83, 28.26], [5.53, 16.18, 25.89], [9.83, 4.11, 36.16], [7.98, 3.2, 34.33], [9.83, 4.11, 32.36], [7.92, 3.17, 30.44], [9.77, 4.16, 28.53], [8.33, 2.85, 26.16], [3.39, 3.2, 36.16], [1.55, 2.29, 34.33], [3.39, 3.2, 32.36], [1.56, 2.32, 30.34], [3.51, 3.36, 28.41], [1.6, 2.37, 26.95], [6.13, 2.29, 36.16], [4.28, 1.38, 34.33], [6.13, 2.29, 32.36], [4.28, 1.38, 30.35], [6.12, 2.28, 28.27], [4.12, 1.65, 26.23], [1.62, 6.84, 36.16], [8.94, 5.93, 34.33], [1.63, 6.84, 32.36], [8.94, 5.88, 30.39], [1.77, 6.61, 28.46], [8.93, 5.91, 26.7], [4.36, 5.93, 36.16], [2.51, 5.02, 34.33], [4.36, 5.93, 32.36], [2.57, 5.0, 30.48], [4.42, 5.99, 28.34], [2.24, 5.4, 25.83], [7.09, 5.02, 36.16], [5.24, 4.11, 34.33], [7.09, 5.02, 32.36], [5.26, 4.11, 30.34], [7.06, 4.97, 28.39], [5.24, 4.23, 26.45], [2.59, 9.57, 36.16], [9.91, 8.66, 34.33], [2.59, 9.57, 32.36], [9.94, 8.64, 30.37], [2.73, 9.68, 28.38], [9.9, 8.5, 27.05], [5.32, 8.66, 36.16], [3.48, 7.75, 34.33], [5.32, 8.66, 32.36], [3.49, 7.74, 30.34], [5.33, 8.64, 28.4], [3.53, 7.96, 26.37], [8.06, 7.75, 36.16], [6.21, 6.84, 34.33], [8.06, 7.75, 32.36], [6.17, 6.81, 30.5], [7.93, 7.55, 28.59], [6.41, 6.8, 26.14], [3.55, 12.3, 36.16], [10.87, 11.39, 34.33], [3.56, 12.3, 32.36], [10.95, 11.42, 30.44], [3.52, 12.25, 28.32], [10.45, 11.07, 26.13], [6.29, 11.39, 36.16], [4.44, 10.48, 34.33], [6.29, 11.39, 32.36], [4.41, 10.47, 30.46], [6.16, 11.28, 28.57], [5.16, 10.51, 26.05], [9.02, 10.48, 36.16], [7.17, 9.57, 34.33], [9.02, 10.48, 32.36], [7.17, 9.52, 30.39], [9.18, 10.57, 28.59], [7.45, 9.48, 26.92]], "largest_force_eV_per_A": 0.059}, "notes_on_the_results": {"warnings": ["The slab of Y₂O₃ carries a field, by which its levels are put 0.17 eV lower at the interface than in its middle. The values are less sure for that.", "The joined cell has rearranged, moving an atom of O in Y₂O₃ by 1.4 Å and an atom of Ti in TiAl by 1.4 Å, and another search could end elsewhere."]}, "run_times": ["structure search with the learned potential PET-MAD and D3 (314 atoms): 808 s on 16 vCPUs (AMD EPYC).", "r²SCAN+rVV10 potentials and edges of a bulk crystal in our DFT code (40 atoms): 9 s on 16 vCPUs (AMD EPYC).", "HSE06 band edges of a bulk crystal in our DFT code (40 atoms): 12 s on 60 vCPUs (AMD EPYC).", "r²SCAN+rVV10 relaxation of a slab in our DFT code, 7 runs (114 to 314 atoms): 79 to 2,337 s each on 16 vCPUs (AMD EPYC).", "r²SCAN+rVV10 single point of a slab in our DFT code, 3 runs (314 atoms): 350 to 697 s each on 60 vCPUs (AMD EPYC, Intel Xeon).", "r²SCAN+rVV10 single point of a slab in our DFT code, 4 runs (114 to 200 atoms): 127 to 250 s each on 16 vCPUs (AMD EPYC)."]}